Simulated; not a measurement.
{"formula": "CaLaF5", "space_group": "C2/c", "property": "dielectric response", "method": {"name": "r²SCAN perturbation theory, at 0 K", "program": "dft", "known_error": "In our tests against measurements, in r²SCAN, electronic permittivities of main-group and closed-shell compounds were typically 4% too high (65 crystals)."}, "notes": ["The indices and the reflectance, at normal incidence, hold well below the gap and above the vibrations, and the polarisability is by Clausius and Mossotti's relation. A single permittivity is a mean over directions, and the single index and the reflectance follow from the mean electronic permittivity. The principal indices are listed lowest first, and the birefringence is their spread.", "Tensors have x along a and y in the plane of a and b, and a Born tensor is that of the atom at its site's listed position, with a row for each direction of the field. An element's sites are numbered in the structure's order.", "The listed frequencies are harmonic, at Γ and transverse, with each degenerate set given once, and a negative one is imaginary. Stability away from Γ wasn't calculated.", "The remaining notes are on the crystal's structure and ground state.", "The gap of a halide in r²SCAN is typically 25 to 35% too narrow, by our tests."], "caution": "Some of these results are doubtful; see the notes after them.", "values": {"static_permittivity": null, "electronic_permittivity": 2.46, "ionic_permittivity": null, "refractive_index": 1.57, "principal_refractive_indices": [1.544, 1.581, 1.583], "birefringence": 0.039, "reflectance_below_the_gap": 0.049, "electronic_polarisability_Å3_per_formula_unit": 7.74, "static_permittivity_tensor": null, "electronic_permittivity_tensor": [[2.44, 0, 0.06], [0, 2.5, 0], [0.06, 0, 2.45]], "born_charges_e": [{"site": "Ca", "mean": 2.48, "tensor": [[2.41, 0, 0.12], [0, 2.62, 0], [0.13, 0, 2.43]]}, {"site": "La", "mean": 3.92, "tensor": [[3.91, 0, 0.23], [0, 3.97, 0], [0.22, 0, 3.87]]}, {"site": "F1", "mean": -1.33, "tensor": [[-2.2, 0, 0.01], [0, -0.91, 0], [0.02, 0, -0.89]]}, {"site": "F2", "mean": -1.25, "tensor": [[-1.05, 0, -0.01], [0.01, -1.46, -0.16], [-0.01, -0.18, -1.24]]}, {"site": "F3", "mean": -1.28, "tensor": [[-1.01, 0.29, -0.17], [0.25, -1.37, -0.27], [-0.17, -0.29, -1.46]]}], "infrared_active_frequencies_cm-1": [-94, 56, 80, 123, 126, 155, 174, 193, 216, 240, 241, 258, 292, 307, 340, 376, 432], "permittivity_that_each_adds": null, "other_optical_frequencies_cm-1": [-85, 58, 64, 116, 140, 145, 178, 179, 209, 214, 250, 257, 264, 274, 283, 291, 322, 331, 366, 371, 379, 403], "highest_polar_longitudinal_frequency_cm-1": 491}, "structure": {"cell": {"a": 4.362, "b": 15.895, "c": 5.716, "beta": 93.58}, "sites": [["Ca", "4e", 0, 0.1854, 0.25], ["La", "4e", 0, 0.4209, 0.25], ["F", "4e", 0, 0.8647, 0.25], ["F", "8f", -0.0005, 0.3005, -0.0089], ["F", "8f", 0.2482, 0.4507, 0.624]], "relaxed_in": "r²SCAN", "starting_structure": "a guess, made by putting other elements into a structure that a learned potential had relaxed, and scaling its cell"}, "ground_state": {"method": "r²SCAN", "program": "dft", "energy_above_hull_meV_per_atom": 142, "magnetic_order": "none"}, "notes_on_the_results": {"notes": ["The static permittivity is too unsure to count as a result. A vibration at Γ is imaginary, at 94i cm⁻¹, so in r²SCAN the crystal would distort, unless zero-point motion or heat holds it. The ions' response holds only at a minimum. Moving the atoms along the vibration at 94i cm⁻¹ would lower the space group to Cc. From the electrons and the real vibrations alone, the static permittivity would be 10.9 along b, and from 8.52 to 38.7 in the plane of a and c, with a mean of 19.4. That leaves out a polar vibration that came out imaginary or at zero, so a real crystal's value may be far higher for a field along that vibration's dipole.", "The lowest optical vibration's kinetic energy is 68% F and 32% Ca, and the highest one's 95% F.", "By site, the lowest vibration's kinetic energy is 49% F1 and 32% Ca.", "The structure's symmetry forbids piezoelectricity."]}, "run_times": {"this_property": ["r²SCAN DFPT Γ-point phonons, permittivity and Born charges with their ground state (14 atoms, 48 k-points, further k-points of its own for the field's response): 32 s on 16 vCPUs (Intel Xeon)."]}}